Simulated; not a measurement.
{"series": "Ordered monolayers: R–SH → RS* + ½ H₂; bare W(110); 4.72 molecules per nm²", "what_changes": "the tail", "about": "These values are gathered from the members' own records, and the series may have further members that aren't given here. A pair of members is compared in the methods that have both. The methods disagree on it if two put it in opposite orders, each by more than any stated margin, and it's otherwise too close to tell if one is within that margin. Signs are counted likewise. A percentage is null where the mean size is within the margin. Agreement between methods doesn't show that they're right.", "quantities": [{"quantity": "the energy of the equation, per molecule, in eV", "members": [{"member": "R = ethyl", "rev-vdW-DF2": -2.51, "r²SCAN+rVV10": -2.68, "optB88-vdW": -2.47, "BEEF-vdW": -2.15}, {"member": "R = butyl", "rev-vdW-DF2": -2.65, "r²SCAN+rVV10": -2.8, "optB88-vdW": -2.68, "BEEF-vdW": -2.27}, {"member": "R = phenyl", "rev-vdW-DF2": -2.7, "r²SCAN+rVV10": -2.89, "optB88-vdW": -2.74, "BEEF-vdW": -2.29}, {"member": "R = benzyl", "rev-vdW-DF2": -2.79, "r²SCAN+rVV10": -2.95, "optB88-vdW": -2.88, "BEEF-vdW": -2.3}, {"member": "R = octyl", "rev-vdW-DF2": -2.96, "r²SCAN+rVV10": -3.13, "optB88-vdW": -3.13, "BEEF-vdW": -2.53}, {"member": "R = 11-aminoundecyl", "rev-vdW-DF2": -3.31, "r²SCAN+rVV10": -3.49, "optB88-vdW": -3.61, "BEEF-vdW": -2.8}, {"member": "R = 11-hydroxyundecyl", "rev-vdW-DF2": -3.32, "r²SCAN+rVV10": -3.51, "optB88-vdW": -3.61, "BEEF-vdW": -2.85}, {"member": "R = undec-10-enyl", "rev-vdW-DF2": -3.24, "r²SCAN+rVV10": -3.44, "optB88-vdW": -3.5, "BEEF-vdW": -2.78}, {"member": "R = undecyl", "rev-vdW-DF2": -3.25, "r²SCAN+rVV10": -3.43, "optB88-vdW": -3.53, "BEEF-vdW": -2.79}, {"member": "R = 12,12,12-trifluorododecyl", "rev-vdW-DF2": -3.36, "r²SCAN+rVV10": -3.61, "optB88-vdW": -3.71, "BEEF-vdW": -2.85}, {"member": "R = biphenyl-4-yl", "rev-vdW-DF2": -3.11, "r²SCAN+rVV10": -3.32, "optB88-vdW": -3.28, "BEEF-vdW": -2.55}, {"member": "R = dodecyl", "rev-vdW-DF2": -3.35, "r²SCAN+rVV10": -3.54, "optB88-vdW": -3.65, "BEEF-vdW": -2.86}, {"member": "R = octadecyl", "rev-vdW-DF2": -3.86, "r²SCAN+rVV10": -4.06, "optB88-vdW": -4.37, "BEEF-vdW": -3.26}], "agreement": {"margin": 0.1, "r²SCAN+rVV10 against rev-vdW-DF2": {"on_each_member's_sign": {"agree": 13, "disagree": 0}, "on_each_pair's_order": {"agree": 63, "disagree": 0, "too_close_to_tell": 15}, "mean_difference": -0.188, "mean_absolute_difference_as_percent_of_the_mean_size": 6.0, "mean_absolute_difference_in_changes_between_members_as_percent_of_their_mean_size": 6.5}, "optB88-vdW against rev-vdW-DF2": {"on_each_member's_sign": {"agree": 13, "disagree": 0}, "on_each_pair's_order": {"agree": 64, "disagree": 0, "too_close_to_tell": 14}, "mean_difference": -0.212, "mean_absolute_difference_as_percent_of_the_mean_size": 7.0, "mean_absolute_difference_in_changes_between_members_as_percent_of_their_mean_size": 41.5}, "BEEF-vdW against rev-vdW-DF2": {"on_each_member's_sign": {"agree": 13, "disagree": 0}, "on_each_pair's_order": {"agree": 59, "disagree": 0, "too_close_to_tell": 19}, "mean_difference": 0.472, "mean_absolute_difference_as_percent_of_the_mean_size": 15.2, "mean_absolute_difference_in_changes_between_members_as_percent_of_their_mean_size": 18.4}}}, {"quantity": "the change of work function, in eV"}]}